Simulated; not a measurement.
{"formula": "Fr2RbScCl6", "space_group": "Fm-3m", "property": "Bader charges", "method": {"name": "r²SCAN+rVV10, with Bader's analysis of the density", "program": "our DFT code", "known_error": "In our tests on over 100 crystals, our DFT code's and VASP's mean charges of an element differed by 0.01 e in the median, and by about 0.3 e at most, in perchlorates, where our DFT code's match a calculation with all the electrons."}, "notes": ["A Bader charge is not an oxidation state: in a salt it's usually smaller, and in an alloy it also counts how the atoms share the space.", "Our own script averages the atoms' charges, and gives any maximum of the density on a bond between two like atoms of a non-metal or metalloid to those atoms.", "The values leave out spin–orbit coupling.", "The remaining notes are on the crystal's structure and ground state.", "Nearly all the compounds of Fr from which the hull is built are copies of like elements' compounds, so a missing competing phase is likelier than usual.", "The gap of a halide in r²SCAN+rVV10 is typically 25 to 35% too narrow, by our tests."], "values": {"mean_charges_e": {"Fr": 0.9, "Rb": 0.85, "Sc": 2.02, "Cl": -0.78}, "mean_basin_volumes_Å3": {"Fr": 46.3, "Rb": 25.1, "Sc": 9.4, "Cl": 34.9}}, "structure": {"cell": {"a": 11.061}, "sites": [["Fr", "8c", 0.25, 0.25, 0.25], ["Rb", "4a", 0, 0, 0], ["Sc", "4b", 0.5, 0.5, 0.5], ["Cl", "24e", 0.276, 0, 0]], "relaxed_in": "r²SCAN+rVV10", "starting_structure": "a guess, made by putting other elements into another crystal's structure, with its cell estimated from like compounds, by learned potentials and a fit to DFT's volumes"}, "ground_state": {"method": "r²SCAN+rVV10", "program": "our DFT code", "energy_above_hull_meV_per_atom": 6, "magnetic_order": "none"}, "run_times": {"this_property": ["Our DFT code, r²SCAN+rVV10 single point with Bader charges (10 atoms, 5×5×5 k-mesh): 47 s on 4 vCPUs (Intel Xeon)."]}}